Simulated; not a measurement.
{"material": "Fm-3m ErAs(100) on I-4 ZnIn₂Te₄(100)", "family": "metals on semiconductors and insulators", "design": {"substrate": "ZnIn2Te4", "film": "ErAs", "fit": 1}, "method": "One abrupt interface between two stoichiometric slabs in vacuum, at 0 K, with the film strained to the substrate. Indices are on the axes of each space group's standard setting. Each crystal was relaxed beforehand in r²SCAN+rVV10 in VASP. The learned potential PET-MAD ranked its faces and endings, and with D3 chose the arrangement, and but for magnetic metals and some other magnets set the film's thinning and inner displacements and each slab's far face, which DFT holds as they are. r²SCAN+rVV10 in our DFT code (PAW, 480 eV, dipole correction) relaxed up to 6 Å on each side of the interface, and the same atoms of each slab alone, for up to three pairs of endings. The values are those of the pair with the highest work of separation less the cost of its two cuts, which is the potential's less what the bare slabs gain in DFT. Band edges are those of the unstrained bulk crystals in HSE06, plus any spin–orbit shift from r²SCAN in VASP, lined up by the atoms' potentials in each slab's middle, and followed to the interface along any field there.", "check_against_measurements": {"summary": "The barriers were compared with published measurements on 249 pairs, whatever face was measured and with a pair's two barriers related by its measured gap, and were 0.45 eV off for electrons and 0.53 for holes (root mean square), with the largest misses on wide gaps. Their differences between two substrates under one metal beat predicting none, though for electrons only narrowly without the gaps of over 5 eV, but those between two metals on one substrate didn't: they were 0.44 eV off against 0.38, though 70% of those measured at 0.2 eV or more had the right sign. The works were compared with those of 62 pairs, mostly from liquid drops on ceramics or glass and then raised by 28% (the median by which the solid metals' calculated surface energies exceed their liquids' measured surface tensions), and were 0.76 J/m² too high on average, most of all on nitrides, SiC and diamond, and their differences were worse than predicting none (1.04 against 0.54 J/m²). The dipole is unchecked. Where two metals' barriers were calculated to differ by 0.65 eV or more, the measured difference was typically a third of that, so a ranking of metals is the calculation's, and may not hold in real contacts. The 25 electron barriers that were calculated at 0.6 eV or less, with 1.5 eV or more for holes, were 0.5 eV too low on average. About a fifth of the library was added after this comparison: most of its magnets, ordered alloys and semimetals, every crystal of over 24 atoms, and those with Pr, Nd or a noble gas. Eleven electron barriers with those metals, seven of them Cr's, were then 0.77 eV off, or 0.43 without Cr on BN, which was 2.2 eV too low. Three more were stopped unfinished.", "properties": {"electron barrier": {"bar": "missed, with an error in a change of substrate of 0.63 eV, against a bar of 0.40 and 1.31 for predicting no change", "least_change_taken_as_resolved": "0.65 eV"}, "hole barrier": {"bar": "missed, with an error in a change of substrate of 0.80 eV, against a bar of 0.40 and 1.71 for predicting no change", "least_change_taken_as_resolved": "0.8 eV"}}, "failed": {"a barrier's change between two metals on one substrate": "an error of 0.44 eV, against a bar of 0.40 and 0.38 for predicting no change", "work of separation": "an error in a change of 1.04 J/m², against a bar of 0.45 and 0.54 for predicting no change"}}, "known_limit": "Against measurements of liquid metals on crystals with a gap, this method's works of separation did worse than predicting no change. They are those of ideal, clean faces, and can be many times the measured ones, above all on diamond, SiC and nitrides. Where our DFT code holds a lanthanide's 4f shell in the core, it uses pslibrary's PAW files with an added f projector. That projector was set by agreement with VASP, so a repeat in VASP isn't wholly independent. Our DFT code often warns that a k-mesh, which is shifted off Γ, lacks the crystal's symmetry. For 107 bulk crystals with that warning, the HSE06 gaps were within 0.1 eV of VASP's. Its effect on the slabs is untested.", "warnings": ["The 4f electrons of Er are held in the core, as for a trivalent atom, by pslibrary's PAW files with an added f projector that was set by agreement with VASP.", "Nothing tests how far the two crystals would react in time, or whether this interface could be grown. Other faces, endings or oxygen contents can give very different values."], "caution": "Some of these results are doubtful; see the notes after them.", "substrate": {"formula": "ZnIn2Te4", "space_group": "I-4", "lattice_lengths_A": [6.153, 6.153, 12.383], "face": "(100)", "cells_in_the_ending": 1, "outer_planes_before_relaxing": "Te₂, ZnIn₂ at 1.8 Å (the cut goes through a plane of Te₃, and leaves it partly filled, with Te₂)", "on_the_relaxed_bare_face": "each element's outermost atom lies at a depth of 0.0 Å for Te, 1.5 Å for In and 2.2 Å for Zn", "hse06_gap_eV": 1.45, "r2scan_rvv10_gap_without_spin_orbit_coupling_eV": 1.36, "spin_orbit_coupling_included": true, "bare_ionisation_energy_eV": 5.77, "bare_electron_affinity_eV": 4.32}, "film": {"formula": "ErAs", "space_group": "Fm-3m", "lattice_lengths_A": [5.739, 5.739, 5.739], "face": "(100)", "cells_in_the_ending": 1, "outer_planes_before_relaxing": "ErAs, ErAs at 2.9 Å", "on_the_relaxed_bare_face": "each element's outermost atom lies at a depth of 0.0 Å for As and 0.2 Å for Er", "note": "The lattice lengths are the unstrained crystal's, and the bare levels the strained film's.", "bare_work_function_eV": 4.11}, "fit": "9 cells of ErAs(100) on 2 of ZnIn₂Te₄(100), with [01-1] along [010], in 152.4 Å² and 202 atoms; the film is strained by +1.7% and +1.1% in the plane and −0.2% along its normal", "values": {"electron_barrier_eV": 0.64, "hole_barrier_eV": 0.81, "work_of_separation_J_per_m2": 0.34, "shortest_distance_across_A": 2.65, "interface_dipole_eV": -0.86}, "standard_errors": {"electron_barrier_eV": 0.07, "hole_barrier_eV": 0.07, "interface_dipole_eV": 0.07}, "definitions": {"electron_barrier_eV": "The substrate's conduction edge less the Fermi level.", "hole_barrier_eV": "The Fermi level less the substrate's valence edge.", "work_of_separation_J_per_m2": "The energy to part the interface into two relaxed slabs, with the film still strained.", "shortest_distance_across_A": "The shortest distance between an atom of the substrate and one of the film.", "interface_dipole_eV": "How far joining raises the film's levels against the substrate's, from where a common vacuum level puts them.", "standard_errors": "Rough allowances for tied endings, a field in a slab, charge in r²SCAN's bands or a semimetal's gap on the k-mesh. They aren't statistical, and leave out the method's own error."}, "search": ["the learned potential PET-MAD, with D3's dispersion, relaxed 32 placings, and has a work of separation of 0.33 J/m² for this one", "ZnIn₂Te₄ ends, before relaxing and in one cell of its face, in Te₂, ZnIn₂ at 1.8 Å (the cut goes through a plane of Te₃, and leaves it partly filled, with Te₂)", "ErAs ends, before relaxing and in one cell of its face, in ErAs, ErAs at 2.9 Å", "the potential has no spin, and was given Y in place of Er"], "other_endings": [], "bonding": "shortest distance across 2.65 Å (As–Te, the film's atom first); contacts within 1.17 times their covalent radii and 0.7 Å of both atoms' shortest: As–Te 0.7 per nm² at 2.65 Å, Er–Te 3.3 per nm² at 3.04–3.81 Å", "structure": {"cell_A": [[12.306, 0.0, 0.0], [0.0, 12.383, 0.0], [0.0, 0.0, 53.76]], "symbols": "Te Te Zn In In Te Te Te Te Zn In In Te Te Te Te Zn In In Te Te Te Te Zn In In Te Te Te Te Zn In In Te Te Te Te Zn In In Te Te Te Te Zn In In Te Te Te Te Zn In In Te Te Te Te Zn In In Te Te Te Te Zn In In Te Te Te Te Zn In In Te Te Te Te Zn In In Te Te Te Te Zn In In Te Te Te Te Zn In In Te Te Te Te Zn In In Te Te Te Te Zn In In Te Te Er As Er As Er As Er As Er As Er As Er As Er As Er As Er As Er As Er As Er As Er As Er As Er As Er As Er As Er As Er As Er As Er As Er As Er As Er As Er As Er As Er As Er As Er As Er As Er As Er As Er As Er As Er As Er As Er As Er As Er As Er As Er As Er As Er As Er As", "substrate_atoms": 112, "positions_from_the_learned_potential_A": [[4.68, 10.9, 7.14], [1.63, 7.57, 7.21], [2.68, 6.66, 9.3], [3.5, 11.87, 9.36], [6.19, 9.18, 8.71], [1.45, 4.57, 10.29], [4.84, 1.67, 10.42], [4.49, 7.92, 10.65], [1.48, 10.67, 10.75], [6.15, 0.03, 12.08], [6.14, 6.19, 12.08], [3.06, 3.11, 12.08], [4.52, 10.75, 13.39], [1.77, 7.83, 13.52], [1.31, 1.64, 13.7], [4.71, 4.55, 13.84], [3.08, 6.19, 15.15], [3.08, 12.38, 15.15], [6.15, 9.29, 15.15], [1.45, 4.55, 16.46], [4.84, 1.64, 16.6], [4.39, 7.83, 16.78], [1.63, 10.75, 16.92], [6.15, 12.38, 18.23], [6.15, 6.19, 18.23], [3.08, 3.1, 18.23], [4.52, 10.75, 19.54], [1.77, 7.83, 19.68], [1.31, 1.64, 19.86], [4.71, 4.55, 19.99], [3.08, 6.19, 21.3], [3.08, 12.38, 21.3], [6.15, 9.29, 21.3], [1.45, 4.55, 22.62], [4.84, 1.64, 22.75], [4.39, 7.83, 22.93], [1.63, 10.75, 23.07], [6.15, 12.38, 24.38], [6.15, 6.19, 24.38], [3.08, 3.1, 24.38], [4.52, 10.75, 25.69], [1.77, 7.83, 25.83], [1.31, 1.64, 26.01], [4.71, 4.55, 26.15], [2.97, 6.12, 27.45], [3.07, 12.36, 27.42], [6.14, 9.25, 27.45], [1.21, 4.82, 28.87], [4.56, 1.77, 28.98], [4.39, 7.75, 29.14], [1.68, 10.65, 29.23], [0.23, 0.23, 29.96], [0.7, 6.97, 31.06], [2.63, 3.21, 30.58], [0.69, 1.76, 31.94], [4.64, 4.35, 32.16], [10.83, 10.9, 7.14], [7.78, 7.57, 7.21], [8.83, 6.66, 9.3], [9.65, 11.87, 9.36], [0.04, 9.18, 8.71], [7.6, 4.57, 10.29], [11.0, 1.67, 10.42], [10.64, 7.92, 10.65], [7.64, 10.67, 10.75], [0.0, 0.03, 12.08], [12.29, 6.19, 12.08], [9.21, 3.11, 12.08], [10.68, 10.75, 13.39], [7.92, 7.83, 13.52], [7.46, 1.64, 13.7], [10.86, 4.55, 13.84], [9.23, 6.19, 15.15], [9.23, 12.38, 15.15], [12.31, 9.29, 15.15], [7.6, 4.55, 16.46], [11.0, 1.64, 16.6], [10.54, 7.83, 16.78], [7.78, 10.75, 16.92], [12.31, 12.38, 18.23], [12.31, 6.19, 18.23], [9.23, 3.1, 18.23], [10.68, 10.75, 19.54], [7.92, 7.83, 19.68], [7.46, 1.64, 19.86], [10.86, 4.55, 19.99], [9.23, 6.19, 21.3], [9.23, 12.38, 21.3], [12.31, 9.29, 21.3], [7.6, 4.55, 22.62], [11.0, 1.64, 22.75], [10.54, 7.83, 22.93], [7.78, 10.75, 23.07], [12.31, 12.38, 24.38], [12.31, 6.19, 24.38], [9.23, 3.1, 24.38], [10.68, 10.75, 25.69], [7.92, 7.83, 25.83], [7.46, 1.64, 26.01], [10.86, 4.55, 26.15], [9.38, 6.33, 27.49], [9.15, 12.31, 27.41], [12.24, 9.21, 27.47], [7.99, 4.47, 28.79], [10.98, 1.7, 28.56], [10.58, 7.88, 29.23], [7.7, 10.75, 29.26], [6.44, 0.48, 30.13], [5.83, 5.56, 30.0], [9.64, 3.03, 30.68], [8.1, 1.17, 31.98], [10.49, 5.04, 32.56], [4.61, 5.86, 46.48], [6.66, 3.79, 46.62], [6.66, 3.79, 43.68], [4.61, 5.85, 43.65], [4.61, 5.85, 40.77], [6.66, 3.79, 40.77], [6.67, 3.79, 37.88], [4.61, 5.85, 37.88], [4.6, 5.84, 34.97], [6.7, 3.79, 35.07], [8.71, 5.86, 46.48], [10.76, 3.79, 46.62], [10.76, 3.79, 43.68], [8.71, 5.85, 43.65], [8.71, 5.85, 40.77], [10.76, 3.79, 40.77], [10.75, 3.81, 37.88], [8.72, 5.86, 37.88], [8.65, 5.9, 35.01], [10.76, 3.71, 34.86], [0.51, 5.86, 46.48], [2.56, 3.79, 46.62], [2.56, 3.79, 43.68], [0.51, 5.85, 43.65], [0.51, 5.85, 40.77], [2.56, 3.79, 40.77], [2.56, 3.79, 37.86], [0.5, 5.85, 37.85], [0.54, 5.89, 34.96], [2.53, 3.78, 35.0], [4.61, 1.73, 46.48], [6.66, 12.05, 46.62], [6.66, 12.04, 43.68], [4.61, 1.72, 43.65], [4.61, 1.72, 40.77], [6.66, 12.04, 40.77], [6.66, 12.05, 37.87], [4.61, 1.72, 37.88], [4.63, 1.74, 35.01], [6.61, 11.99, 35.0], [8.71, 1.73, 46.48], [10.76, 12.05, 46.62], [10.76, 12.04, 43.68], [8.71, 1.72, 43.65], [8.71, 1.72, 40.77], [10.76, 12.04, 40.77], [10.76, 12.05, 37.85], [8.73, 1.73, 37.87], [8.62, 1.65, 34.95], [10.77, 12.02, 34.96], [0.51, 1.73, 46.48], [2.56, 12.05, 46.62], [2.56, 12.04, 43.68], [0.51, 1.72, 43.65], [0.51, 1.72, 40.77], [2.56, 12.04, 40.77], [2.56, 12.05, 37.86], [0.49, 1.74, 37.87], [0.6, 1.62, 34.96], [2.61, 12.0, 34.97], [4.61, 9.98, 46.48], [6.66, 7.92, 46.62], [6.66, 7.92, 43.68], [4.61, 9.98, 43.65], [4.61, 9.98, 40.77], [6.66, 7.91, 40.77], [6.65, 7.9, 37.85], [4.61, 9.97, 37.91], [4.6, 9.96, 35.08], [6.65, 7.92, 34.91], [8.71, 9.98, 46.48], [10.76, 7.92, 46.62], [10.76, 7.92, 43.68], [8.71, 9.98, 43.65], [8.71, 9.98, 40.77], [10.76, 7.91, 40.77], [10.77, 7.91, 37.85], [8.71, 9.97, 37.9], [8.72, 9.98, 35.06], [10.77, 7.94, 34.96], [0.51, 9.98, 46.48], [2.56, 7.92, 46.62], [2.56, 7.92, 43.68], [0.51, 9.98, 43.65], [0.51, 9.98, 40.77], [2.56, 7.91, 40.77], [2.56, 7.9, 37.85], [0.51, 9.98, 37.9], [0.51, 9.97, 35.06], [2.56, 7.92, 34.92]], "relaxed_positions_A": [[4.68, 10.9, 7.14], [1.63, 7.57, 7.21], [2.68, 6.66, 9.3], [3.5, 11.87, 9.36], [6.19, 9.18, 8.71], [1.45, 4.57, 10.29], [4.84, 1.67, 10.42], [4.49, 7.92, 10.65], [1.48, 10.67, 10.75], [6.15, 0.03, 12.08], [6.14, 6.19, 12.08], [3.06, 3.11, 12.08], [4.52, 10.75, 13.39], [1.77, 7.83, 13.52], [1.31, 1.64, 13.7], [4.71, 4.55, 13.84], [3.08, 6.19, 15.15], [3.08, 12.38, 15.15], [6.15, 9.29, 15.15], [1.45, 4.55, 16.46], [4.84, 1.64, 16.6], [4.39, 7.83, 16.78], [1.63, 10.75, 16.92], [6.15, 12.38, 18.23], [6.15, 6.19, 18.23], [3.08, 3.1, 18.23], [4.52, 10.75, 19.54], [1.77, 7.83, 19.68], [1.31, 1.64, 19.86], [4.71, 4.55, 19.99], [3.08, 6.19, 21.3], [3.08, 12.38, 21.3], [6.15, 9.29, 21.3], [1.45, 4.55, 22.62], [4.84, 1.64, 22.75], [4.39, 7.83, 22.93], [1.63, 10.75, 23.07], [6.15, 12.38, 24.38], [6.15, 6.19, 24.38], [3.08, 3.1, 24.38], [4.52, 10.75, 25.69], [1.77, 7.83, 25.83], [1.31, 1.64, 26.01], [4.71, 4.55, 26.15], [2.98, 6.13, 27.46], [3.08, 12.36, 27.44], [6.13, 9.24, 27.46], [1.2, 4.83, 28.86], [4.54, 1.78, 29.03], [4.42, 7.72, 29.15], [1.68, 10.65, 29.24], [0.22, 0.24, 29.97], [0.72, 6.96, 31.05], [2.59, 3.24, 30.62], [0.62, 1.8, 31.95], [4.61, 4.31, 32.24], [10.83, 10.9, 7.14], [7.78, 7.57, 7.21], [8.83, 6.66, 9.3], [9.65, 11.87, 9.36], [0.04, 9.18, 8.71], [7.6, 4.57, 10.29], [11.0, 1.67, 10.42], [10.64, 7.92, 10.65], [7.64, 10.67, 10.75], [0.0, 0.03, 12.08], [12.29, 6.19, 12.08], [9.21, 3.11, 12.08], [10.68, 10.75, 13.39], [7.92, 7.83, 13.52], [7.46, 1.64, 13.7], [10.86, 4.55, 13.84], [9.23, 6.19, 15.15], [9.23, 12.38, 15.15], [12.31, 9.29, 15.15], [7.6, 4.55, 16.46], [11.0, 1.64, 16.6], [10.54, 7.83, 16.78], [7.78, 10.75, 16.92], [12.31, 12.38, 18.23], [12.31, 6.19, 18.23], [9.23, 3.1, 18.23], [10.68, 10.75, 19.54], [7.92, 7.83, 19.68], [7.46, 1.64, 19.86], [10.86, 4.55, 19.99], [9.23, 6.19, 21.3], [9.23, 12.38, 21.3], [12.31, 9.29, 21.3], [7.6, 4.55, 22.62], [11.0, 1.64, 22.75], [10.54, 7.83, 22.93], [7.78, 10.75, 23.07], [12.31, 12.38, 24.38], [12.31, 6.19, 24.38], [9.23, 3.1, 24.38], [10.68, 10.75, 25.69], [7.92, 7.83, 25.83], [7.46, 1.64, 26.01], [10.86, 4.55, 26.15], [9.36, 6.32, 27.5], [9.15, 12.3, 27.43], [12.24, 9.21, 27.48], [8.01, 4.45, 28.83], [10.97, 1.7, 28.55], [10.59, 7.86, 29.23], [7.66, 10.76, 29.27], [6.46, 0.54, 30.17], [5.83, 5.5, 30.06], [9.71, 3.04, 30.74], [8.19, 1.11, 31.99], [10.47, 5.11, 32.6], [4.6, 5.86, 46.38], [6.66, 3.79, 46.52], [6.66, 3.79, 43.59], [4.6, 5.86, 43.56], [4.61, 5.86, 40.67], [6.66, 3.79, 40.67], [6.66, 3.79, 37.82], [4.6, 5.85, 37.84], [4.6, 5.85, 35.02], [6.7, 3.79, 35.02], [8.71, 5.86, 46.38], [10.76, 3.79, 46.52], [10.76, 3.79, 43.59], [8.7, 5.86, 43.56], [8.71, 5.86, 40.67], [10.76, 3.79, 40.67], [10.75, 3.81, 37.86], [8.72, 5.85, 37.84], [8.64, 5.9, 35.04], [10.77, 3.71, 34.83], [0.5, 5.86, 46.38], [2.55, 3.79, 46.52], [2.55, 3.79, 43.59], [0.5, 5.86, 43.56], [0.51, 5.86, 40.67], [2.56, 3.79, 40.67], [2.56, 3.79, 37.81], [0.5, 5.84, 37.81], [0.54, 5.9, 35.01], [2.54, 3.77, 34.96], [4.6, 1.73, 46.38], [6.66, 12.05, 46.52], [6.66, 12.05, 43.59], [4.6, 1.73, 43.56], [4.61, 1.73, 40.67], [6.66, 12.05, 40.67], [6.66, 12.04, 37.82], [4.61, 1.72, 37.83], [4.62, 1.73, 35.05], [6.61, 11.98, 34.96], [8.71, 1.73, 46.38], [10.76, 12.05, 46.52], [10.76, 12.05, 43.59], [8.7, 1.73, 43.56], [8.71, 1.73, 40.67], [10.76, 12.05, 40.67], [10.76, 12.06, 37.8], [8.73, 1.74, 37.82], [8.61, 1.63, 34.98], [10.77, 12.0, 34.93], [0.5, 1.73, 46.38], [2.55, 12.05, 46.52], [2.55, 12.05, 43.59], [0.5, 1.73, 43.56], [0.51, 1.73, 40.67], [2.56, 12.05, 40.67], [2.56, 12.04, 37.82], [0.48, 1.75, 37.81], [0.61, 1.6, 34.98], [2.61, 11.99, 34.93], [4.6, 9.99, 46.38], [6.66, 7.92, 46.52], [6.66, 7.92, 43.59], [4.6, 9.98, 43.56], [4.61, 9.98, 40.67], [6.66, 7.92, 40.67], [6.65, 7.91, 37.81], [4.61, 9.97, 37.85], [4.6, 9.95, 35.09], [6.65, 7.91, 34.89], [8.71, 9.99, 46.38], [10.76, 7.92, 46.52], [10.76, 7.92, 43.59], [8.7, 9.98, 43.56], [8.71, 9.98, 40.67], [10.76, 7.92, 40.67], [10.76, 7.91, 37.81], [8.7, 9.98, 37.84], [8.71, 9.97, 35.07], [10.77, 7.94, 34.94], [0.5, 9.99, 46.38], [2.55, 7.92, 46.52], [2.55, 7.92, 43.59], [0.5, 9.98, 43.56], [0.51, 9.98, 40.67], [2.56, 7.92, 40.67], [2.56, 7.91, 37.81], [0.51, 9.98, 37.85], [0.51, 9.97, 35.08], [2.56, 7.91, 34.91]], "largest_force_eV_per_A": 0.023}, "notes_on_the_results": {"warnings": ["ZnIn₂Te₄'s bare levels, and so the dipole, are those of its partly filled plane, and may be far from a real surface's. So may the line-up, where the crystals hardly bond.", "ErAs has few states at its Fermi level, which its faces, strain or doping can therefore move, and it's calculated without spin–orbit coupling. On this k-mesh its slab shows a gap of 0.14 eV, within which that level is unsure, and the standard errors allow half of it."]}, "run_times": ["structure search with the learned potential PET-MAD and D3 (202 atoms): 281 s on 16 vCPUs (AMD EPYC).", "r²SCAN+rVV10 potentials and edges of a bulk crystal in our DFT code (7 atoms): 10 s on 16 vCPUs (AMD EPYC).", "HSE06 band edges of a bulk crystal in our DFT code (7 atoms): 14 s on 16 vCPUs (AMD EPYC).", "r²SCAN+rVV10 relaxation of a slab in our DFT code, 3 runs (90 to 202 atoms): 175 to 2,587 s each on 16 vCPUs (Intel Xeon).", "r²SCAN+rVV10 single point of a slab in our DFT code, 2 runs (112 to 202 atoms): 294 to 943 s each on 60 vCPUs (Intel Xeon).", "r²SCAN+rVV10 single point of a slab in our DFT code (90 atoms): 264 s on 16 vCPUs (Intel Xeon)."]}